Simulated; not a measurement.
{"property": "nucleation of a metal on a surface: a small cluster, flat against heaped", "metal": "Nb", "atoms": 3, "substrate": "bare TiN(111), ending in Ti", "series": ["Nb clusters on bare TiN(111), ending in Ti, by the number of atoms", "Clusters of 3 atoms on bare TiN(111), ending in Ti, by the metal", "Clusters of 3 Nb atoms, by the substrate"], "slab": "The slab was cut from the bulk crystal, with 7 atomic layers, of which 4 are Ti. The lowest 3 are held at the bulk's places. A held layer of O covers its back. Its cell has 96 atoms. This slab's lowest state is magnetic in r²SCAN+rVV10, and more weakly so in RPBE, which wasn't checked against a measurement.", "method": "Plane-wave PAW DFT, with a dipole correction, a 3×3 k-mesh and 0.15 eV of Gaussian smearing, from which the energies are extrapolated to none. PBEsol (cutoff 510 eV) chose the structures. r²SCAN+rVV10 (570 eV) and RPBE (510 eV) relaxed those again wherever they give a value, with no wider search. All are on r²SCAN+rVV10's lattice. In the DFT code each final energy had a search for lower electronic states with collinear spins, which doesn't try every magnetic order. There is no spin–orbit, zero-point or thermal term, and no vibrations were calculated. The free atom is in each method's lowest state, which needn't be the real atom's.", "search": "The learned potentials PET-MAD-S v1.6.0 and PET-OMat-S v1.0.0 (with D3) and a third one relaxed 370 random, grown and altered starts, and any that split or came within 4.3 Å of its periodic image was dropped. PBEsol at 450 eV on a 2×2 k-mesh shifted off Γ began to relax 10 of their low structures, and went on with 5, of which 2 had the full settings. A potential also chose some of the relaxations' steps, but every structure here ends on DFT's own forces (at most 0.06 eV/Å, or 0.08 in the other relaxed methods).", "definitions": "A cluster is heaped if an atom sits on top of others, or stands over 1.2 Å above one and clearly further from the slab, so an upright one counts. Any other is called flat, and can be tilted, puckered or even three-dimensional. Either may be a saddle. One under which a bond of the slab has parted counts apart, as reacted. Reactions, alloying and defects weren't searched for. But for their difference, the energies are of the lower of flat and heaped, and a positive binding is a gain.", "known_errors": "This method missed our own marks against measurements. In r²SCAN+rVV10, dimers' binding on metals had a median error of 47% (0.09 eV; always guessing the measured median gives 34%), too strong in 6 of 14, with the right sign in 10 of 11 changes over 0.1 eV. Lone atoms' binding, nearly all on metals, had a median error of 26% (0.53 eV; always guessing the measured median gives 15%), too strong in 21 of 26, with the right sign in 48 of 62 changes over 0.1 eV. Whether the flat cluster of six is the lower gave the observed wetting in 50 of 59 pairs, and wrongly said 'wets' in 9 and 'does not wet' in 0, while guessing that metals alone are wetted gets 50. No nitride, silica or passivated face was among these. A search of twice the effort from another seed, on 25 random pairs of this sort, ended over 0.1 eV lower for 8 of 129 structures and as much higher for 1 (by at most 1.2 eV, or 11% of that one's binding against free atoms). It found 6 forms that the first hadn't, and missed 3. With a denser mesh (and a metal one layer thicker) or a wider sheet, the binding per atom of 12 clusters of four against free atoms moved by at most 0.09 eV (2%). Heaped less flat moved by at most 0.11 eV (10% of its mean size), but for one case whose new search missed the lowest heap, by 2.0 eV.", "doubts": ["Some of these results are doubtful; see the notes after them."], "energies_eV": {"binding per atom, against lone adatoms": {"PBEsol": 0.86, "r²SCAN+rVV10": 0.44, "RPBE": 0.63}, "binding of the last atom, against a lone adatom": {"PBEsol": 0.98, "r²SCAN+rVV10": 0.57, "RPBE": 0.74}, "energy per atom over the bulk metal": {"PBEsol": 0.94, "r²SCAN+rVV10": 0.92, "RPBE": 0.75}, "binding per atom, against free atoms": {"PBEsol": 6.77, "r²SCAN+rVV10": 5.84, "RPBE": 5.64}}, "agreement_on_the_sign": {"binding per atom, against lone adatoms": "all 3 methods agree"}, "forms_not_found": {"heaped": "Of the heaped structures that PBEsol followed, 1 became flat."}, "structures_in_PBEsol": {"surface_cell_ang": [[10.35, 0.0], [-5.17, 8.96]], "flat": {"shape": "planar", "raised_atoms": 0, "distances_between_neighbours_ang": [2.61, 2.62, 2.62], "each_atom's_nearest_in_the_slab_ang": ["Ti 2.63, Ti 2.70", "Ti 2.62, Ti 2.71", "Ti 2.62, Ti 2.71"], "heights_over_the_clean_slab's_highest_atom_but_H_ang": [2.15, 2.14, 2.14], "largest_move_of_a_slab_atom_but_H_ang": 0.16, "bader_charge_e": -1.27, "atoms'_Hirshfeld_moments_muB": [0.0, 0.0, 0.0], "moment_of_the_cell_muB": 0.0, "work_function_eV": 3.52, "binding_within_the_cluster_lifted_off_and_frozen_eV": 8.7, "binding_of_that_frozen_cluster_to_the_slab_eV": 11.6, "distance_to_its_periodic_image_ang": 7.8, "atoms_from_its_middle_ang": ["Nb -0.23 1.49 0.00", "Nb -1.18 -0.95 0.00", "Nb 1.41 -0.54 0.00"], "nearest_slab_atoms_ang": ["Ti 2.54 -1.46 -2.18", "Ti -2.54 -1.46 -2.18", "Ti 0.00 2.94 -2.17", "Ti 0.00 0.01 -2.25", "Ti -0.01 -2.85 -2.05", "Ti 2.48 1.43 -2.05", "Ti -2.48 1.45 -2.05"]}}, "lone_adatom": {"binding_against_the_free_atom_eV": {"PBEsol": 5.91, "r²SCAN+rVV10": 5.4, "RPBE": 5.01}, "in_PBEsol": {"each_atom's_nearest_in_the_slab_ang": ["Ti 2.60, Ti 2.61, Ti 2.62"], "heights_over_the_clean_slab's_highest_atom_but_H_ang": [2.0], "largest_move_of_a_slab_atom_but_H_ang": 0.07, "bader_charge_e": -0.49, "atoms'_Hirshfeld_moments_muB": [1.7], "moment_of_the_cell_muB": -2.1, "work_function_eV": 4.08}}, "free_atom's_unpaired_electrons": {"PBEsol": 5.0, "r²SCAN+rVV10": 5.0, "RPBE": 5.0}, "bulk_metal_cohesive_energy_eV": {"PBEsol": 7.7, "r²SCAN+rVV10": 6.76, "RPBE": 6.39}, "clean_slab_in_PBEsol": {"work_function_eV": 4.6}, "other_runs": "Those of the lone adatom, the clean slab and the other references are in this pair's record of two atoms, and each smaller cluster's in its own.", "notes_on_the_results": {"doubts": ["Under the lone adatom, the slab's own moment changed by -3 μB in PBEsol.", "Under the flat cluster of 2, the slab's own moment changed by -4 μB in PBEsol.", "Under the flat cluster, the slab's own moment changed by -7 μB in PBEsol.", "The program questioned the state or energy of the lone adatom in r²SCAN+rVV10 (unconfirmed_state), the lone adatom in RPBE (unconfirmed_state), the flat cluster of 2 in PBEsol (unconfirmed_state), the flat cluster of 2 in r²SCAN+rVV10 (unconfirmed_state), the flat cluster of 2 in RPBE (unconfirmed_state), the flat cluster in RPBE (unconfirmed_state) and the free atom in PBEsol (fractionally_occupied_shell).", "The clean slab is magnetic in PBEsol, r²SCAN+rVV10 and RPBE, which may be an artefact, and the energies there include whatever of that magnetism the metal quenches."]}, "run_times": ["relaxations with a learned potential, and not DFT, 3 runs (99 atoms): 2 to 16 s each on one shared H100.", "search for a cluster's structures on the learned potential PET-MAD-S v1.6.0 (99 atoms): 297 s on 8 vCPUs (Intel Xeon).", "search for a cluster's structures on the learned potential PET-OMat-S v1.0.0 (99 atoms): 616 s on 8 vCPUs (AMD EPYC).", "PBEsol points of a first look at a cluster, in the DFT code, 4 runs (99 atoms): 101 to 259 s each on 16 vCPUs (AMD EPYC, Intel Xeon, Intel Xeon 6975P-C).", "PBEsol points of a first look at a cluster (first steps chosen on PET-MAD-S v1.6.0, corrected to them), in the DFT code, 3 runs (99 atoms): 143 to 408 s each on 16 vCPUs (AMD EPYC, Intel Xeon).", "PBEsol points of a first look at a cluster (first steps chosen on PET-OMat-S v1.0.0, corrected to them), in the DFT code, 3 runs (99 atoms): 116 to 206 s each on 16 vCPUs (AMD EPYC, AMD EPYC 9755).", "PBEsol points that relax a cluster (first steps chosen on PET-MAD-S v1.6.0, corrected to them), in the DFT code, 2 runs (99 atoms): 237 to 463 s each on 16 vCPUs (AMD EPYC, Intel Xeon).", "PBEsol points that relax a cluster (first steps chosen on PET-OMat-S v1.0.0, corrected to them), in the DFT code, 2 runs (99 atoms): 509 to 854 s each on 16 vCPUs (AMD EPYC, Intel Xeon).", "PBEsol points that relax a cluster, with the search for lower states (first steps chosen on PET-MAD-S v1.6.0, corrected to them), in the DFT code, 2 runs (99 atoms): 611 to 695 s each on 32 vCPUs (AMD EPYC).", "r²SCAN+rVV10 points that relax a cluster, with the search for lower states (first steps chosen on PET-MAD-S v1.6.0, corrected to them), in the DFT code (99 atoms): 1,819 s on 32 vCPUs (Intel Xeon).", "RPBE points that relax a cluster, with the search for lower states (first steps chosen on PET-MAD-S v1.6.0, corrected to them), in the DFT code (99 atoms): 622 s on 32 vCPUs (Intel Xeon).", "PBEsol single points of a cluster lifted off its slab, with the search for lower states, in the DFT code (3 atoms): 62 s on 8 vCPUs (Intel Xeon)."]}